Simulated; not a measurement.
{"series": "Pairs of Sc on a site of Zr with a defect on a site of Zr in monoclinic ZrO2, at the charge -2", "what_changes": "the partner", "about": "These values are gathered from the members' own records, and the series may have further members that aren't given here. A pair of members is compared in the methods that have both. The methods disagree on it if two put it in opposite orders, each by more than any stated margin, and it's otherwise too close to tell if one is within that margin. Signs are counted likewise. A percentage is null where the mean size is within the margin. Agreement between methods doesn't show that they're right.", "quantities": [{"quantity": "the relaxation volume with the Fermi level tied to the valence band's edge, in Å³", "methods_and_checks": ["Plane-wave PAW DFT, from supercells' stresses, with each method on its own lattice. Against measurements, and as a share of their mean size, HSE06 missed the volumes of 12 dopants in Si, Ge, GaAs and diamond by 20% on average, the pressure shifts of 16 levels in Si, Ge, GaAs and InP by 19%, and the traceless dipoles of 6 defects in Si and diamond by 26%, with every clear sign right. Most of those levels' shifts are largely the band's own. No other host was checked, and so no oxide or nitride."], "members": [{"member": "Nb on a site of Zr", "note": "In the search this pair lay above its separated parts at every Fermi level, so it isn't bound, and would last only while they can't move.", "HSE06": 1.0, "DD-r²SCAN": 3.7, "r²SCAN": 2.9}, {"member": "Sc on a site of Zr", "note": "In the search this pair lay above its separated parts at every Fermi level, so it isn't bound, and would last only while they can't move.", "HSE06": 0.0, "DD-r²SCAN": 1.8, "r²SCAN": 1.3}], "agreement": {"margin": 0.7, "all methods": {"on_each_member's_sign": {"agree": 1, "disagree": 0, "too_close_to_tell": 1}, "on_each_pair's_order": {"agree": 1, "disagree": 0}}, "DD-r²SCAN against HSE06": {"on_each_member's_sign": {"agree": 1, "disagree": 0, "too_close_to_tell": 1}, "on_each_pair's_order": {"agree": 1, "disagree": 0}, "mean_difference": 2.25, "mean_absolute_difference_as_percent_of_the_mean_size": null, "mean_absolute_difference_in_changes_between_members_as_percent_of_their_mean_size": 90.0}, "r²SCAN against HSE06": {"on_each_member's_sign": {"agree": 1, "disagree": 0, "too_close_to_tell": 1}, "on_each_pair's_order": {"agree": 1, "disagree": 0}, "mean_difference": 1.6, "mean_absolute_difference_as_percent_of_the_mean_size": null, "mean_absolute_difference_in_changes_between_members_as_percent_of_their_mean_size": 60.0}}}]}